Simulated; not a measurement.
{"what": "One Ar atom of 25 eV hits bare amorphous Al₂O₃, along the normal, as an ion from a plasma would", "aimed_at": "point 2 of an evenly scattered sequence", "series": "Other records change one of the energy, the projectile, the angle, the aim and the surface.", "method": "Born–Oppenheimer dynamics on r²SCAN forces from plane-wave PAW DFT in VASP, at a cutoff of 400 eV, with the PAW files Al_GW, O_GW_new, H_GW and Ar_GW, the Γ point, Gaussian smearing of 0.08 eV and no dipole correction. Our script moved the atoms by velocity Verlet, with a varying time step. The slab was relaxed in r²SCAN, to forces of 0.03 eV/Å, and starts at rest, with no thermal or zero-point motion. The Ar arrives as a neutral atom with 25 eV far from the surface, and stands for an ion that has been neutralised on its way in. The atoms at the slab's back are on weak springs, with friction and a mass of at least 16 daltons, so that they take up the shock as a deep solid would. Atoms over 6.0 Å to the side of the first contact have a weaker friction, which takes up what would have spread sideways, unless the projectile has touched them or they're off their sites. Spin-polarised states are tried as atoms come loose. They're also tried every 70 steps while a bond is broken. If a trial's state is lower, and the atom or group that gains the moment is loose, that gets the difference back as motion, having been pulled back by too high a state. Otherwise the difference is lost. Whatever comes clear of the slab is taken out of the cell, and its energy is corrected for the rest of its way by calculating it and the slab apart. The run ends 60 fs after the last atom had 1 eV or was on its way out, or at a limit of time or steps. It goes on for up to 510 fs after the hardest collision while a halogen, or a projectile heavier than He, is driven in and most of the energy is potential, since it may then rebound. If a bond has changed, an atom other than H is over 2 Å from its place, or the slab has gained or lost an atom, it's then relaxed with its back held, which is a sudden quench.", "surface": "The slab was cut from a glass that the learned potential PET-MAD-S 1.6 quenched from the melt, and that r²SCAN+rVV10 relaxed to zero stress. Its lower part is held, and carries three split water molecules. That potential placed the water, and annealed the slab, and r²SCAN+rVV10 then chose among several forms. This is one patch of 1.1 nm² of one glass, whose sites differ from each other and from other patches'. For this impact it was repeated sideways, to 2 times the area. The cell is Al₇₂O₁₁₄H₁₂, over 222 Å², and 10.1 Å thick. Here only 60 atoms count as its back, and the rest are free.", "known_errors": "This is one trajectory, and no yield or mean. The first collision changes smoothly with the aim and the energy, but what leaves and what damage stays can change wholly with a shift of a few tenths of an Å, as a real surface's vibrations would bring. The surface is undamaged, where one under a plasma is soon disordered. The electrons stay in their ground state, so an ion's neutralisation energy and any heating of the electrons are left out. Along the part of its path that lies no more than 1 Å outside the slab, Lindhard and Scharff's formula puts the projectile's loss to them at 1.2 eV (5% of its energy), which is only a rough guide for so slow an atom, and ignores the slab's gap, which should lessen it. The usual cells' sizes and frictions were tested with the learned potential NEP89 and a ZBL repulsion, on 780 impacts of Ar at 25 to 75 eV on 13 surfaces, against cells of about 800 to 1,500 atoms, which for the amorphous ones were wider but no deeper. The projectile's fate was the same in 97%, and the energy that it kept differed by a mean 0.4% of the impact's. Where either cell lost an atom off its top, both lost as many in about 70%. The counts of broken bonds differed by 28% of their mean. This sort of impact hasn't been checked against measurements.", "depths": "Depths count down from the host's top, which is the highest atom of its own elements in the slab at rest, outside any loose molecule, and are negative above that. Bonds are judged by distance.", "first_atoms_near_the_line_of_flight_in_r²SCAN": [{"atom": "O", "depth_Å": 1.46, "off_the_line_by_Å": 0.83, "bonded_to": "3 Al", "its_shortest_bond_Å": 1.76, "Bader_charge_e": -1.66}, {"atom": "Al", "depth_Å": 1.92, "off_the_line_by_Å": 1.21, "bonded_to": "4 O", "its_shortest_bond_Å": 1.68, "Bader_charge_e": 2.46}, {"atom": "Al", "depth_Å": 1.72, "off_the_line_by_Å": 1.8, "bonded_to": "4 O", "its_shortest_bond_Å": 1.7, "Bader_charge_e": 2.48}, {"atom": "O", "depth_Å": 3.6, "off_the_line_by_Å": 0.75, "bonded_to": "3 Al", "its_shortest_bond_Å": 1.76, "Bader_charge_e": -1.67}], "outcome_in_r²SCAN": "The Ar is reflected, and keeps 2.84 eV (11.4% of its energy). Nothing else leaves within 266 fs. Once relaxed, atoms of the slab that have moved by over 1 Å: 1 Al (it began 1.9 Å beneath the host's top). The furthest move is 1.64 Å. Bonds between its remaining atoms that are broken: 1 Al–O. New ones: 8 Al–O (1.88 to 2.22 Å).", "the_trajectory_in_r²SCAN": {"fs": 266, "steps": 111, "the_projectile's_greatest_depth_Å": 1.32, "its_closest_approaches_Å": {"Al": 1.8, "O": 1.74}, "what_came_clear": [{"what": "Ar", "through": "the top", "clear_after_fs": 207, "kinetic_energy_far_away_eV": 2.84, "degrees_from_the_normal": 11, "turned_by_degrees": 169, "cost_of_the_rest_of_its_way_when_taken_out_eV": 0.02}], "greatest_kinetic_energy_of_one_of_the_slab's_atoms_eV": {"Al": {"in_the_trajectory": 2.66, "from_a_head-on_collision_of_two_free_atoms": 24.06}, "O": {"in_the_trajectory": 6.77, "from_a_head-on_collision_of_two_free_atoms": 20.42}}, "where_the_energy_is_at_the_end_eV": {"the_motion_of_all_that_left": 2.84, "the_motion_of_all_that_stayed": 6.39, "potential_energy": 8.72, "taken_up_by_friction": 7.39, "lost_by_the_total's_error": -0.34}, "some_steps": {"columns": ["fs", "the projectile's depth, Å", "its kinetic energy, eV", "its nearest atom, Å", "the slab's kinetic energy, eV", "the potential energy, eV"], "rows": [[1.2, -1.77, 25.02, "O 3.33", 0.0, -0.02], [7.1, -1.12, 24.79, "O 2.71", 0.0, 0.2], [13.1, -0.47, 22.87, "O 2.13", 0.07, 2.04], [19.7, 0.16, 14.91, "O 1.75", 2.31, 7.81], [21.2, 0.29, 12.68, "O 1.74", 3.7, 8.65], [30.4, 0.82, 4.73, "Al 1.80", 9.22, 11.05], [48.3, 1.23, 1.29, "O 2.13", 12.34, 11.35], [86.6, 1.16, 0.82, "O 2.60", 8.26, 15.59], [136.4, 0.06, 2.0, "O 2.59", 9.21, 11.78], [154.8, -0.53, 2.56, "O 2.68", 8.8, 10.96], [173.2, -1.18, 2.82, "O 3.06", 8.15, 10.58], [206.9, -2.41, 2.86, "O 3.75", 7.88, 9.49], [248.6, null, null, null, 6.81, 8.95]]}}, "the_hardest_collision": {"about": "The step with the greatest force on the projectile, before anything had left. Its potential energy counts from the slab at rest and the projectile far away, and is a single point in each method on r²SCAN's structures.", "fs": 21.2, "depth_Å": 0.29, "nearest_atom": "O", "distance_Å": 1.74, "r²SCAN_force_eV_per_Å": 21.1, "the_projectile's_kinetic_energy_eV": 12.68, "potential_energy_eV": {"r²SCAN": 8.65, "r²SCAN+rVV10": 8.48, "PBEsol": 8.16, "RPBE": 9.26}, "the_methods'_spread": "1.10 eV, which is 4% of the impact's energy"}, "afterwards": {"about": "The slab was relaxed in r²SCAN to forces of 0.07 eV/Å, which can leave a few tenths of an eV of strain. The lasting energy is that of this slab, and of each atom or group that was taken out, relaxed and at rest, over the untouched slab's and the free projectile's. The other methods' are single points on r²SCAN's structures.", "lasting_energy_eV (negative is downhill)": {"r²SCAN": 1.38, "r²SCAN+rVV10": 1.29, "PBEsol": 1.04, "RPBE": 1.58}, "methods_on_its_sign": "they agree", "starting_places_with_no_like_atom_within_1_Å": "1 Al", "the_furthest_moves_of_over_1_Å": ["Al from 1.21 0.00 -1.92 to 2.39 -0.19 -3.05"]}, "starting_structure": {"about": "36 atoms at and beneath the first contact, relaxed in r²SCAN. All places are in Cartesian Å, with x and y from the aim, and z from the host's top. The line of flight crosses x = y = 0 at z = 2.01.", "cell": [[10.29, 10.699, 0.0], [-10.437, 10.699, 0.0], [0.0, 0.0, 24.1]], "r²SCAN_gap_on_these_k-points_eV": 4.3, "atoms": ["O 2.19 -3.83 0.00", "O 2.04 4.29 -0.64", "O 2.02 1.02 -0.84", "O -3.12 -0.73 -1.05", "Al 2.08 2.67 -1.16", "O -0.56 4.71 -1.18", "O -0.13 -3.57 -1.22", "Al -3.86 -2.27 -1.30", "O -0.30 -0.77 -1.46", "O -1.65 1.86 -1.58", "Al -1.80 0.10 -1.72", "Al -1.45 -4.59 -1.72", "O 3.71 2.92 -1.85", "Al 1.21 0.00 -1.92", "Al 0.33 -2.29 -2.23", "Al -0.72 3.32 -2.24", "Al -3.15 2.69 -2.25", "O 1.98 -1.58 -2.26", "O 4.56 -0.32 -2.51", "Al 4.32 1.43 -2.54", "O 0.95 2.84 -2.64", "O -4.30 1.55 -2.85", "O -4.01 -2.11 -3.13", "Al 3.51 -1.59 -3.15", "O -2.07 3.54 -3.39", "Al -4.04 -0.27 -3.40", "O -2.17 -0.10 -3.50", "O 0.62 0.41 -3.60", "O 3.14 1.43 -3.89", "O -0.29 -2.24 -3.90", "Al 1.46 1.89 -4.06", "Al -0.69 -0.53 -4.39", "O 3.39 -1.04 -4.83", "Al -0.70 -3.79 -4.89", "O 0.98 2.62 -5.54", "O -0.61 -0.21 -6.10"]}, "run_times": ["r²SCAN relaxation in VASP (198 atoms): 1,789 s on 32 vCPUs (AMD EPYC).", "single points of a free atom or molecule in VASP, in several spin states (r²SCAN) (1 atoms): 32 s on 16 vCPUs (AMD EPYC).", "a leg of a r²SCAN trajectory in VASP, 3 runs (199 atoms): 1,248 to 7,437 s each on 32 vCPUs (AMD EPYC).", "single points in VASP (r²SCAN, r²SCAN+rVV10, PBEsol, RPBE), 3 runs (198 to 199 atoms): 334 to 681 s each on 32 vCPUs (AMD EPYC, Intel Xeon).", "single points of a free atom or molecule in VASP, in several spin states (r²SCAN, r²SCAN+rVV10, PBEsol, RPBE) (1 atoms): 54 s on 16 vCPUs (AMD EPYC).", "r²SCAN relaxation in VASP, after an impact (198 atoms): 2,436 s on 32 vCPUs (AMD EPYC).", "r²SCAN single point in VASP, with Bader's charges by critic2 (198 atoms): 412 s on 32 vCPUs (AMD EPYC)."]}